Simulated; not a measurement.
{"material": "P6₃/mmc GaS(0001) on I4/mmm KAgO(110)", "family": "junctions of semiconductors and insulators", "design": {"substrate": "KAgO", "film": "GaS", "fit": 1}, "method": "One abrupt interface between two stoichiometric slabs in vacuum, at 0 K, with the film strained to the substrate. Indices are on the axes of each space group's standard setting. Each crystal was relaxed beforehand in r²SCAN+rVV10 in VASP. The learned potential PET-MAD ranked its faces and endings, and with D3 chose the arrangement, and but for magnetic metals and some other magnets set the film's thinning and inner displacements and each slab's far face, which DFT holds as they are. r²SCAN+rVV10 in our DFT code (PAW, 480 eV, dipole correction) relaxed up to 6 Å on each side of the interface, and the same atoms of each slab alone, for up to three pairs of endings. The values are those of the pair with the highest work of separation less the cost of its two cuts, which is the potential's less what the bare slabs gain in DFT. Band edges are those of the unstrained bulk crystals in HSE06, plus any spin–orbit shift from r²SCAN in VASP, lined up by the atoms' potentials in each slab's middle, and followed to the interface along any field there.", "check_against_measurements": {"summary": "The valence offsets were compared with published measurements on 103 pairs, whatever face was measured, and the conduction offsets on 40, many of them derived from measured gaps. They were 0.91 and 0.93 eV off (root mean square). Half of the valence offsets were within 0.38 eV, but 19 missed by over 1 eV, and the worst by 3.9 eV. Sorted afterwards, those with a face that is said to be made neutral by a partly filled plane, or with a warning of a field, did no better than predicting no change, and those with a gap of over 6 eV were about 1.2 eV off. The work and the dipole are unchecked. About a fifth of the library was added after this comparison: most of its magnets, ordered alloys and semimetals, every crystal of over 24 atoms, and those with Pr, Nd or a noble gas.", "properties": {"valence offset": {"bar": "missed, with a mean error in a change of 0.92 eV, against a bar of 0.35 and 1.76 for predicting no change", "least_change_taken_as_resolved": "0.95 eV"}, "conduction offset": {"bar": "missed, with a mean error in a change of 0.70 eV, against a bar of 0.35 and 1.42 for predicting no change", "least_change_taken_as_resolved": "0.95 eV"}}}, "known_limit": "Our DFT code often warns that a k-mesh, which is shifted off Γ, lacks the crystal's symmetry. For 107 bulk crystals with that warning, the HSE06 gaps were within 0.1 eV of VASP's. Its effect on the slabs is untested.", "warnings": ["Nothing tests how far the two crystals would react in time, or whether this interface could be grown. Other faces, endings or oxygen contents can give very different values."], "substrate": {"formula": "KAgO", "space_group": "I4/mmm", "lattice_lengths_A": [9.773, 9.773, 5.406], "face": "(110)", "cells_in_the_ending": 1, "outer_planes_before_relaxing": "K₂AgO₂, Ag₂ at 2.2 Å", "on_the_relaxed_bare_face": "each element's outermost atom lies at a depth of 0.0 Å for K, 0.2 Å for O and 0.2 Å for Ag", "hse06_gap_eV": 2.96, "r2scan_rvv10_gap_without_spin_orbit_coupling_eV": 1.88, "spin_orbit_coupling_included": true, "bare_ionisation_energy_eV": 4.22, "bare_electron_affinity_eV": 1.26}, "film": {"formula": "GaS", "space_group": "P6_3/mmc", "lattice_lengths_A": [3.578, 3.578, 15.471], "face": "(0001)", "cells_in_the_ending": 1, "outer_planes_before_relaxing": "S, Ga at 1.1 Å", "on_the_relaxed_bare_face": "each element's outermost atom lies at a depth of 0.0 Å for S and 1.1 Å for Ga", "note": "The lattice lengths are the unstrained crystal's, and the bare levels the strained film's.", "hse06_gap_eV": 2.28, "r2scan_rvv10_gap_without_spin_orbit_coupling_eV": 1.82, "spin_orbit_coupling_included": true, "bare_ionisation_energy_eV": 6.08, "bare_electron_affinity_eV": 3.8}, "fit": "10 cells of GaS(0001) on 3 of KAgO(110), with [11-20] along [1-1-1], in 112.1 Å² and 228 atoms; the film is strained by +3.9% and −2.7% in the plane and +0.2% along its normal", "values": {"valence_offset_eV": -1.07, "conduction_offset_eV": -1.76, "work_of_separation_J_per_m2": 0.26, "shortest_distance_across_A": 3.26, "interface_dipole_eV": 0.79, "alignment": "staggered (type II), with the lower conduction edge in GaS and the higher valence edge in KAgO"}, "standard_errors": {}, "definitions": {"valence_offset_eV": "The film's valence edge less the substrate's.", "conduction_offset_eV": "The film's conduction edge less the substrate's.", "work_of_separation_J_per_m2": "The energy to part the interface into two relaxed slabs, with the film still strained.", "shortest_distance_across_A": "The shortest distance between an atom of the substrate and one of the film.", "interface_dipole_eV": "How far joining raises the film's levels against the substrate's, from where a common vacuum level puts them."}, "search": ["the learned potential PET-MAD, with D3's dispersion, relaxed 32 placings, and has a work of separation of 0.41 J/m² for this one", "KAgO ends, before relaxing and in one cell of its face, in K₂AgO₂, Ag₂ at 2.2 Å", "GaS ends, before relaxing and in one cell of its face, in S, Ga at 1.1 Å"], "other_endings": [], "bonding": "shortest distance across 3.26 Å (S–K, the film's atom first); contacts within 1.17 times their covalent radii and 0.7 Å of both atoms' shortest: S–K 7.1 per nm² at 3.26–3.58 Å", "structure": {"cell_A": [[-2.703, 6.91, 0.0], [-13.515, -6.91, 0.0], [0.0, 0.0, 56.0]], "symbols": "K K Ag O O Ag Ag O O Ag K K K K Ag O O Ag Ag O O Ag K K K K Ag O O Ag Ag O O Ag K K K K Ag O O Ag Ag O O Ag K K K K Ag O O Ag Ag O O Ag K K K K Ag O O Ag Ag O O Ag K K K K Ag O O Ag Ag O O Ag K K K K Ag O O Ag Ag O O Ag K K K K Ag O O Ag Ag O O Ag K K S Ga Ga S S Ga Ga S S Ga Ga S S Ga Ga S S Ga Ga S S Ga Ga S S Ga Ga S S Ga Ga S S Ga Ga S S Ga Ga S S Ga Ga S S Ga Ga S S Ga Ga S S Ga Ga S S Ga Ga S S Ga Ga S S Ga Ga S S Ga Ga S S Ga Ga S S Ga Ga S S Ga Ga S S Ga Ga S S Ga Ga S S Ga Ga S S Ga Ga S S Ga Ga S S Ga Ga S S Ga Ga S S Ga Ga S S Ga Ga S", "substrate_atoms": 108, "positions_from_the_learned_potential_A": [[-5.4, 2.28, 7.17], [-5.4, -2.28, 7.18], [-8.11, -0.0, 7.45], [-8.11, 2.05, 7.46], [-5.4, 4.86, 7.45], [-5.4, 4.83, 9.5], [-8.11, 2.08, 9.5], [-5.41, 4.86, 11.55], [-8.11, 2.05, 11.55], [-8.11, 0.0, 11.57], [-5.41, -2.21, 11.72], [-5.41, 2.21, 11.72], [-8.11, 2.21, 14.2], [-5.41, 4.7, 14.2], [-10.81, -0.0, 14.35], [-5.41, 2.05, 14.37], [-5.41, -2.05, 14.37], [-5.41, -2.07, 16.41], [-5.41, 2.07, 16.41], [-5.41, -2.05, 18.46], [-5.41, 2.05, 18.46], [-10.81, -0.0, 18.48], [-5.41, 4.7, 18.63], [-8.11, 2.21, 18.63], [-5.41, 2.23, 21.13], [-5.4, -2.21, 21.13], [-2.7, -0.0, 21.24], [-8.11, 2.06, 21.26], [-5.4, 4.86, 21.26], [-5.41, 4.83, 23.32], [-8.12, 2.11, 23.32], [-5.41, 4.86, 25.36], [-8.13, 2.08, 25.35], [-2.72, -0.01, 25.38], [-5.42, -2.28, 25.84], [-5.42, 2.31, 25.84], [-13.51, -4.63, 7.17], [-2.7, 4.63, 7.18], [-2.7, -0.0, 7.45], [-2.7, 2.05, 7.46], [-13.51, -2.05, 7.45], [-13.51, -2.08, 9.5], [-2.7, 2.08, 9.5], [-13.51, -2.05, 11.55], [-2.7, 2.05, 11.55], [-2.7, 0.0, 11.57], [-2.7, 4.7, 11.72], [-13.51, -4.7, 11.72], [-2.7, 2.21, 14.2], [-13.51, -2.21, 14.2], [-5.41, 0.0, 14.35], [-13.51, -4.86, 14.37], [-2.7, 4.86, 14.37], [-2.7, 4.84, 16.41], [-13.51, -4.84, 16.41], [-2.7, 4.86, 18.46], [-13.51, -4.86, 18.46], [-5.41, 0.0, 18.48], [-13.51, -2.21, 18.63], [-2.7, 2.21, 18.63], [-13.52, -4.68, 21.12], [-2.7, 4.68, 21.13], [-13.51, 0.01, 21.2], [-2.71, 2.04, 21.24], [-13.52, -2.04, 21.23], [-13.54, -2.05, 23.28], [-2.73, 2.08, 23.3], [-13.54, -2.04, 25.31], [-2.73, 2.04, 25.32], [-13.52, 0.01, 25.36], [-2.72, 4.59, 25.83], [-13.52, -4.62, 25.57], [-10.81, 2.28, 7.17], [-10.81, -2.28, 7.18], [-13.51, -0.0, 7.45], [-10.81, -4.86, 7.46], [-8.1, -2.05, 7.45], [-8.11, -2.08, 9.5], [-10.81, -4.83, 9.5], [-8.11, -2.05, 11.55], [-10.81, -4.86, 11.55], [-13.51, 0.0, 11.57], [-10.81, -2.21, 11.72], [-10.81, 2.21, 11.72], [-10.81, -4.7, 14.2], [-8.11, -2.21, 14.2], [0.0, 0.0, 14.35], [-10.81, 2.05, 14.37], [-10.81, -2.05, 14.37], [-10.81, -2.07, 16.41], [-10.81, 2.07, 16.41], [-10.81, -2.05, 18.46], [-10.81, 2.05, 18.46], [0.0, 0.0, 18.48], [-8.11, -2.21, 18.63], [-10.81, -4.7, 18.63], [-10.8, 2.24, 21.13], [-10.81, -2.22, 21.12], [-8.11, 0.02, 21.24], [-10.81, -4.86, 21.23], [-8.11, -2.03, 21.24], [-8.09, -2.05, 23.3], [-10.79, -4.84, 23.28], [-8.09, -2.02, 25.32], [-10.8, -4.86, 25.31], [-8.11, 0.03, 25.37], [-10.82, -2.27, 25.59], [-10.82, 2.35, 25.86], [-6.79, 3.46, 48.83], [-5.21, 2.08, 47.76], [-5.21, 2.07, 45.31], [-6.79, 3.46, 44.25], [-5.23, 2.08, 41.07], [-6.81, 3.46, 40.0], [-6.81, 3.46, 37.56], [-5.23, 2.08, 36.5], [-6.79, 3.46, 33.32], [-5.21, 2.08, 32.27], [-5.21, 2.08, 29.82], [-6.8, 3.46, 28.74], [-7.6, -2.76, 48.83], [-8.72, 2.77, 47.76], [-8.72, 2.77, 45.31], [-7.6, -2.76, 44.25], [-8.74, 2.77, 41.07], [-7.62, -2.76, 40.0], [-7.62, -2.76, 37.56], [-8.74, 2.77, 36.5], [-7.6, -2.76, 33.32], [-8.72, 2.77, 32.26], [-8.73, 2.75, 29.82], [-7.59, -2.76, 28.74], [-5.44, 0.01, 48.83], [-3.86, -1.38, 47.76], [-3.85, -1.38, 45.31], [-5.44, 0.0, 44.25], [-3.87, -1.38, 41.07], [-5.46, 0.0, 40.0], [-5.46, 0.01, 37.56], [-3.87, -1.38, 36.5], [-5.44, 0.01, 33.32], [-3.86, -1.38, 32.26], [-3.84, -1.37, 29.8], [-5.44, 0.01, 28.71], [-8.96, 0.7, 48.83], [-7.37, -0.69, 47.76], [-7.37, -0.69, 45.31], [-8.95, 0.7, 44.25], [-7.39, -0.69, 41.07], [-8.97, 0.7, 40.0], [-8.97, 0.7, 37.56], [-7.39, -0.69, 36.5], [-8.95, 0.7, 33.32], [-7.37, -0.69, 32.25], [-7.39, -0.67, 29.8], [-8.97, 0.7, 28.71], [-12.47, 1.39, 48.83], [-10.89, 0.0, 47.76], [-10.88, 0.0, 45.31], [-12.47, 1.39, 44.25], [-10.9, 0.0, 41.07], [-12.48, 1.39, 40.0], [-12.48, 1.39, 37.56], [-10.9, 0.0, 36.5], [-12.47, 1.39, 33.32], [-10.88, 0.0, 32.26], [-10.88, 0.02, 29.83], [-12.46, 1.39, 28.73], [-13.28, -4.83, 48.83], [-14.4, 0.69, 47.76], [-14.4, 0.69, 45.31], [-13.28, -4.83, 44.25], [-14.42, 0.69, 41.07], [-13.3, -4.83, 40.0], [-13.3, -4.83, 37.56], [-14.42, 0.7, 36.5], [-13.28, -4.83, 33.32], [-14.4, 0.69, 32.26], [-14.39, 0.69, 29.81], [-13.28, -4.83, 28.76], [-11.12, -2.07, 48.83], [-9.54, -3.45, 47.76], [-9.53, -3.45, 45.31], [-11.11, -2.07, 44.25], [-9.55, -3.45, 41.07], [-11.13, -2.07, 40.0], [-11.13, -2.07, 37.56], [-9.55, -3.45, 36.5], [-11.12, -2.07, 33.32], [-9.53, -3.45, 32.27], [-9.53, -3.46, 29.83], [-11.12, -2.07, 28.77], [-14.63, -1.38, 48.83], [-13.05, -2.76, 47.76], [-13.04, -2.76, 45.31], [-14.63, -1.38, 44.25], [-13.06, -2.76, 41.07], [-14.65, -1.38, 40.0], [-14.65, -1.38, 37.56], [-13.06, -2.76, 36.5], [-14.63, -1.38, 33.32], [-13.05, -2.76, 32.26], [-13.07, -2.74, 29.82], [-14.64, -1.37, 28.72], [-1.93, -0.69, 48.83], [-3.05, 4.84, 47.76], [-3.04, 4.84, 45.31], [-1.92, -0.69, 44.25], [-3.06, 4.84, 41.07], [-1.94, -0.69, 40.0], [-1.94, -0.68, 37.56], [-3.06, 4.84, 36.5], [-1.93, -0.68, 33.32], [-3.05, 4.84, 32.27], [-3.06, 4.86, 29.83], [-1.92, -0.68, 28.71], [-3.28, 2.77, 48.83], [-1.7, 1.39, 47.76], [-1.69, 1.38, 45.31], [-3.28, 2.77, 44.25], [-1.71, 1.38, 41.07], [-3.29, 2.77, 40.0], [-3.29, 2.77, 37.56], [-1.71, 1.39, 36.5], [-3.28, 2.77, 33.32], [-1.7, 1.38, 32.26], [-1.71, 1.38, 29.81], [-3.28, 2.79, 28.74]], "relaxed_positions_A": [[-5.4, 2.28, 7.17], [-5.4, -2.28, 7.18], [-8.11, -0.0, 7.45], [-8.11, 2.05, 7.46], [-5.4, 4.86, 7.45], [-5.4, 4.83, 9.5], [-8.11, 2.08, 9.5], [-5.41, 4.86, 11.55], [-8.11, 2.05, 11.55], [-8.11, 0.0, 11.57], [-5.41, -2.21, 11.72], [-5.41, 2.21, 11.72], [-8.11, 2.21, 14.2], [-5.41, 4.7, 14.2], [-10.81, 0.0, 14.35], [-5.41, 2.05, 14.37], [-5.41, -2.05, 14.37], [-5.41, -2.07, 16.41], [-5.41, 2.07, 16.41], [-5.41, -2.05, 18.46], [-5.41, 2.05, 18.46], [-10.81, 0.0, 18.48], [-5.41, 4.7, 18.63], [-8.11, 2.21, 18.63], [-5.41, 2.21, 21.12], [-5.4, -2.21, 21.12], [-2.7, -0.0, 21.27], [-8.11, 2.06, 21.3], [-5.4, 4.86, 21.3], [-5.41, 4.84, 23.35], [-8.12, 2.08, 23.35], [-5.41, 4.87, 25.41], [-8.12, 2.06, 25.4], [-2.72, 0.0, 25.41], [-5.41, -2.27, 25.67], [-5.42, 2.29, 25.68], [-13.51, -4.63, 7.17], [-2.7, 4.63, 7.18], [-2.7, -0.0, 7.45], [-2.7, 2.05, 7.46], [-13.51, -2.05, 7.45], [-13.51, -2.08, 9.5], [-2.7, 2.08, 9.5], [-13.51, -2.05, 11.55], [-2.7, 2.05, 11.55], [-2.7, 0.0, 11.57], [-2.7, 4.7, 11.72], [-13.51, -4.7, 11.72], [-2.7, 2.21, 14.2], [-13.51, -2.21, 14.2], [-5.41, 0.0, 14.35], [-13.51, -4.86, 14.37], [-2.7, 4.86, 14.37], [-2.7, 4.84, 16.41], [-13.51, -4.84, 16.41], [-2.7, 4.86, 18.46], [-13.51, -4.86, 18.46], [-5.41, 0.0, 18.48], [-13.51, -2.21, 18.63], [-2.7, 2.21, 18.63], [-13.52, -4.69, 21.11], [-2.71, 4.69, 21.12], [-13.52, 0.0, 21.25], [-2.71, 2.04, 21.28], [-13.52, -2.04, 21.27], [-13.53, -2.04, 23.32], [-2.73, 2.06, 23.33], [-13.53, -2.04, 25.37], [-2.72, 2.05, 25.38], [-13.52, 0.01, 25.41], [-2.71, 4.61, 25.67], [-13.52, -4.63, 25.47], [-10.81, 2.28, 7.17], [-10.81, -2.28, 7.18], [-13.51, -0.0, 7.45], [-10.81, -4.86, 7.46], [-8.1, -2.05, 7.45], [-8.11, -2.08, 9.5], [-10.81, -4.83, 9.5], [-8.11, -2.05, 11.55], [-10.81, -4.86, 11.55], [-13.51, 0.0, 11.57], [-10.81, -2.21, 11.72], [-10.81, 2.21, 11.72], [-10.81, -4.7, 14.2], [-8.11, -2.21, 14.2], [0.0, 0.0, 14.35], [-10.81, 2.05, 14.37], [-10.81, -2.05, 14.37], [-10.81, -2.07, 16.41], [-10.81, 2.07, 16.41], [-10.81, -2.05, 18.46], [-10.81, 2.05, 18.46], [0.0, 0.0, 18.48], [-8.11, -2.21, 18.63], [-10.81, -4.7, 18.63], [-10.81, 2.22, 21.12], [-10.81, -2.21, 21.11], [-8.11, 0.01, 21.27], [-10.81, -4.86, 21.27], [-8.11, -2.04, 21.28], [-8.09, -2.05, 23.33], [-10.8, -4.86, 23.32], [-8.1, -2.03, 25.38], [-10.81, -4.86, 25.37], [-8.11, 0.01, 25.41], [-10.82, -2.27, 25.49], [-10.82, 2.31, 25.68], [-6.79, 3.46, 48.77], [-5.21, 2.08, 47.7], [-5.21, 2.08, 45.26], [-6.79, 3.46, 44.19], [-5.23, 2.08, 41.01], [-6.81, 3.46, 39.95], [-6.81, 3.46, 37.51], [-5.23, 2.08, 36.44], [-6.79, 3.46, 33.26], [-5.21, 2.08, 32.21], [-5.21, 2.08, 29.77], [-6.8, 3.46, 28.71], [-7.61, -2.76, 48.77], [-8.73, 2.77, 47.7], [-8.72, 2.77, 45.26], [-7.6, -2.76, 44.19], [-8.74, 2.77, 41.01], [-7.62, -2.76, 39.95], [-7.62, -2.76, 37.51], [-8.74, 2.77, 36.44], [-7.6, -2.76, 33.26], [-8.73, 2.77, 32.21], [-8.73, 2.76, 29.77], [-7.6, -2.77, 28.7], [-5.44, 0.01, 48.77], [-3.86, -1.38, 47.7], [-3.86, -1.38, 45.26], [-5.44, 0.01, 44.19], [-3.88, -1.38, 41.01], [-5.46, 0.01, 39.95], [-5.46, 0.01, 37.51], [-3.88, -1.38, 36.44], [-5.44, 0.01, 33.26], [-3.86, -1.37, 32.2], [-3.84, -1.37, 29.75], [-5.44, 0.01, 28.68], [-8.96, 0.7, 48.77], [-7.37, -0.69, 47.7], [-7.37, -0.69, 45.26], [-8.95, 0.7, 44.19], [-7.39, -0.69, 41.01], [-8.97, 0.7, 39.95], [-8.97, 0.7, 37.51], [-7.39, -0.68, 36.44], [-8.95, 0.7, 33.26], [-7.37, -0.69, 32.19], [-7.38, -0.68, 29.74], [-8.97, 0.7, 28.67], [-12.47, 1.39, 48.77], [-10.89, 0.0, 47.7], [-10.88, 0.0, 45.26], [-12.47, 1.39, 44.19], [-10.9, 0.0, 41.01], [-12.49, 1.39, 39.95], [-12.49, 1.39, 37.51], [-10.9, 0.01, 36.44], [-12.47, 1.39, 33.26], [-10.89, 0.01, 32.21], [-10.88, 0.02, 29.78], [-12.46, 1.39, 28.69], [-13.28, -4.83, 48.77], [-14.4, 0.7, 47.7], [-14.4, 0.69, 45.26], [-13.28, -4.83, 44.19], [-14.42, 0.7, 41.01], [-13.3, -4.83, 39.95], [-13.3, -4.83, 37.51], [-14.42, 0.7, 36.44], [-13.28, -4.83, 33.26], [-14.4, 0.7, 32.2], [-14.39, 0.69, 29.76], [-13.28, -4.83, 28.72], [-11.12, -2.07, 48.77], [-9.54, -3.45, 47.7], [-9.53, -3.45, 45.26], [-11.12, -2.07, 44.19], [-9.55, -3.45, 41.01], [-11.13, -2.07, 39.95], [-11.13, -2.07, 37.51], [-9.55, -3.45, 36.44], [-11.12, -2.07, 33.26], [-9.53, -3.45, 32.21], [-9.53, -3.46, 29.78], [-11.11, -2.06, 28.74], [-14.63, -1.37, 48.77], [-13.05, -2.76, 47.7], [-13.05, -2.76, 45.26], [-14.63, -1.38, 44.19], [-13.07, -2.76, 41.01], [-14.65, -1.38, 39.95], [-14.65, -1.37, 37.51], [-13.07, -2.76, 36.44], [-14.63, -1.37, 33.26], [-13.05, -2.76, 32.2], [-13.06, -2.75, 29.77], [-14.64, -1.38, 28.69], [-1.93, -0.68, 48.77], [-3.05, 4.84, 47.7], [-3.05, 4.84, 45.26], [-1.93, -0.69, 44.19], [-3.06, 4.84, 41.01], [-1.94, -0.69, 39.95], [-1.94, -0.68, 37.51], [-3.07, 4.84, 36.44], [-1.93, -0.68, 33.26], [-3.05, 4.84, 32.21], [-3.05, 4.85, 29.79], [-1.92, -0.68, 28.68], [-3.28, 2.77, 48.77], [-1.7, 1.39, 47.7], [-1.69, 1.39, 45.26], [-3.28, 2.77, 44.19], [-1.71, 1.39, 41.01], [-3.3, 2.77, 39.95], [-3.3, 2.77, 37.51], [-1.71, 1.39, 36.44], [-3.28, 2.77, 33.26], [-1.7, 1.39, 32.2], [-1.71, 1.38, 29.76], [-3.28, 2.79, 28.7]], "largest_force_eV_per_A": 0.016}, "run_times": ["structure search with the learned potential PET-MAD and D3 (228 atoms): 523 s on 16 vCPUs (AMD EPYC).", "r²SCAN+rVV10 potentials and edges of a bulk crystal in our DFT code, 2 runs (8 to 12 atoms): 5 to 13 s each on 16 vCPUs (AMD EPYC).", "HSE06 band edges of a bulk crystal in our DFT code, 2 runs (8 to 12 atoms): 5 to 20 s each on 16 vCPUs (AMD EPYC).", "r²SCAN+rVV10 relaxation of a slab in our DFT code, 3 runs (108 to 228 atoms): 71 to 945 s each on 16 vCPUs (AMD EPYC).", "r²SCAN+rVV10 single point of a slab in our DFT code (228 atoms): 385 s on 60 vCPUs (Intel Xeon).", "r²SCAN+rVV10 single point of a slab in our DFT code, 2 runs (108 to 120 atoms): 84 to 103 s each on 16 vCPUs (AMD EPYC, Intel Xeon)."]}